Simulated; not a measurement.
{"material": "amorphous Al₅₂Ta₃₅Si₈Ti₅ oxide", "family": "silicate, aluminate and oxynitride glasses", "design": {"Al": 52, "Mg": 0, "Sr": 0, "La": 0, "Y": 0, "Sc": 0, "Ta": 35, "Ti": 5, "nitrogen": 0}, "nominal_atomic_percent": {"Al": 17.84, "Ta": 12.01, "Si": 2.74, "Ti": 1.72, "O": 65.69}, "method": "One small cell of this glass, which a learned potential quenched from the melt. r²SCAN in the DFT code relaxed the atoms without spin, in a cell whose volume the potential had set, and HSE06 was run on the result. A gap lies between a cell's highest filled and lowest empty levels at Γ, so tail and defect states count. The formation energy is from the elements' crystals and O₂ and N₂ molecules, with no correction. The quench is many orders of magnitude faster than any real melt's, and the glass has no hydrogen or pores, so a deposited film may be denser or lighter. This composition may crystallise or unmix when it is really melted.", "check_against_measurements": "None of these values has been checked against measurements.", "atoms_in_the_cell": {"Al": 14, "O": 52, "Si": 2, "Ta": 10, "Ti": 1}, "shows_crystalline_order": false, "formation_energy_ev_per_atom": -3.047, "r2scan_gap_ev": 3.601, "hse06_gap_ev": 4.933, "relaxation": {"converged": true, "steps": 9, "energy_change_ev": -0.222, "largest_force_left_ev_per_angstrom": 0.048}, "structure_from_the_learned_potential": {"cubic_cell_side_angstrom": 10.217, "positions_angstrom": {"Al": [[8.348, 9.439, 7.663], [4.032, 9.39, 4.765], [7.423, 2.359, 6.864], [4.311, 2.829, 1.48], [8.979, 4.941, 5.721], [7.099, 3.626, 9.801], [3.797, 5.718, 8.616], [2.236, 1.053, 8.244], [5.075, 2.16, 4.385], [7.01, 7.819, 1.936], [9.329, 4.391, 8.457], [7.014, 0.352, 5.063], [1.027, 8.19, 0.756], [6.909, 6.717, 9.014]], "O": [[9.964, 5.705, 7.262], [2.61, 5.664, 3.835], [1.493, 1.767, 6.858], [7.704, 5.114, 8.953], [9.914, 5.859, 4.518], [0.148, 9.734, 1.086], [5.39, 3.086, 2.903], [8.719, 3.565, 6.884], [9.086, 1.65, 1.738], [5.288, 0.375, 4.351], [7.323, 4.117, 1.27], [2.73, 3.548, 1.388], [8.071, 9.116, 2.351], [8.469, 0.895, 4.136], [1.052, 6.695, 1.796], [2.655, 8.779, 0.935], [7.323, 7.993, 7.806], [6.436, 2.271, 5.439], [4.933, 6.312, 5.269], [4.83, 9.189, 9.353], [0.512, 4.553, 9.592], [7.457, 6.469, 2.982], [0.194, 4.102, 2.145], [5.24, 3.251, 10.217], [8.127, 3.942, 4.02], [8.637, 10.208, 9.198], [3.466, 2.687, 4.797], [0.6, 7.582, 9.404], [0.378, 8.637, 3.578], [7.053, 7.251, 0.357], [7.023, 8.734, 5.163], [0.733, 1.327, 3.409], [7.688, 0.584, 6.766], [3.606, 7.981, 3.801], [4.641, 8.769, 6.35], [1.525, 7.422, 5.731], [2.746, 6.911, 7.861], [1.11, 1.443, 9.519], [8.712, 2.797, 9.469], [5.46, 8.653, 2.056], [9.814, 8.722, 7.075], [4.193, 1.081, 1.423], [2.575, 0.09, 4.909], [3.068, 5.767, 10.203], [4.011, 4.135, 8.007], [7.53, 5.951, 5.928], [0.408, 3.27, 4.858], [4.99, 5.694, 2.772], [3.879, 1.567, 8.519], [5.285, 6.644, 8.171], [6.357, 2.767, 8.222], [2.371, 9.527, 8.01]], "Si": [[4.753, 2.883, 8.645], [4.059, 6.414, 3.893]], "Ta": [[1.844, 1.821, 5.047], [9.623, 1.194, 10.146], [0.735, 7.337, 7.529], [6.344, 7.328, 6.15], [9.633, 2.899, 3.273], [9.545, 10.033, 2.888], [1.579, 4.944, 0.838], [4.322, 9.521, 0.922], [1.09, 6.874, 3.991], [6.726, 4.768, 2.848]], "Ti": [[3.81, 8.5, 7.963]]}}, "structure_relaxed_by_dft": {"cubic_cell_side_angstrom": 10.217, "positions_angstrom": {"Al": [[8.342, 9.439, 7.685], [4.018, 9.364, 4.746], [7.402, 2.355, 6.885], [4.305, 2.851, 1.504], [9.043, 4.867, 5.67], [7.091, 3.651, 9.825], [3.811, 5.724, 8.568], [2.224, 1.074, 8.23], [5.063, 2.148, 4.382], [6.981, 7.829, 1.913], [9.322, 4.398, 8.481], [7.008, 0.343, 5.067], [1.028, 8.194, 0.772], [6.925, 6.739, 9.004]], "O": [[9.993, 5.714, 7.283], [2.613, 5.637, 3.87], [1.499, 1.809, 6.845], [7.704, 5.121, 8.97], [9.966, 5.867, 4.491], [0.112, 9.731, 1.072], [5.391, 3.088, 2.917], [8.717, 3.555, 6.921], [9.053, 1.598, 1.77], [5.284, 0.358, 4.343], [7.328, 4.185, 1.301], [2.713, 3.539, 1.414], [8.057, 9.086, 2.414], [8.468, 0.883, 4.155], [1.085, 6.684, 1.796], [2.651, 8.808, 0.918], [7.336, 7.986, 7.778], [6.418, 2.258, 5.456], [5.025, 6.251, 5.165], [4.855, 9.19, 9.334], [0.51, 4.54, 9.622], [7.373, 6.487, 2.981], [0.192, 4.038, 2.146], [5.234, 3.333, 0.02], [8.106, 3.971, 4.052], [8.578, 10.2, 9.24], [3.446, 2.683, 4.77], [0.619, 7.592, 9.405], [0.406, 8.651, 3.552], [7.117, 7.317, 0.324], [7.031, 8.704, 5.166], [0.715, 1.337, 3.431], [7.675, 0.573, 6.775], [3.579, 7.947, 3.787], [4.656, 8.717, 6.313], [1.535, 7.465, 5.741], [2.768, 6.965, 7.866], [1.063, 1.407, 9.5], [8.691, 2.797, 9.523], [5.43, 8.659, 2.009], [9.83, 8.753, 7.097], [4.238, 1.103, 1.388], [2.589, 0.112, 4.942], [3.052, 5.71, 10.15], [4.025, 4.133, 7.97], [7.606, 5.932, 5.927], [0.33, 3.288, 4.884], [4.942, 5.668, 2.678], [3.845, 1.6, 8.609], [5.321, 6.617, 8.152], [6.343, 2.752, 8.257], [2.392, 9.554, 7.954]], "Si": [[4.744, 2.905, 8.676], [4.066, 6.381, 3.849]], "Ta": [[1.842, 1.816, 5.037], [9.602, 1.167, 10.169], [0.74, 7.359, 7.541], [6.382, 7.273, 6.127], [9.612, 2.892, 3.287], [9.527, 10.016, 2.897], [1.6, 4.948, 0.847], [4.314, 9.543, 0.877], [1.143, 6.899, 4.018], [6.706, 4.783, 2.887]], "Ti": [[3.833, 8.533, 7.927]]}}, "run_times": ["a learned potential's quench at 7 K/ps in LAMMPS, 4 melts to a run, 4 runs (397 to 402 atoms): 3,673 to 4,606 s each on 4 vCPUs (AMD EPYC).", "a learned potential's quench of 6 small cells in LAMMPS (79 atoms): 196 s on 4 vCPUs (AMD EPYC).", "r²SCAN relaxation, 6 runs (79 to 82 atoms): 37 to 93 s each on 16 vCPUs (AMD EPYC, Intel Xeon).", "r²SCAN single point, 6 runs (79 to 82 atoms): 8 to 12 s each on 16 vCPUs (AMD EPYC, Intel Xeon).", "HSE06 single point, 6 runs (79 to 82 atoms): 16 to 35 s each on 16 vCPUs (AMD EPYC, Intel Xeon)."]}